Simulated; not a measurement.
{"series": "Thermal ALD on Ru(10-15) from Ru(cymene)(chd)", "what_changes": "the co-reactant", "about": "These values are gathered from the members' own records, and the series may have further members that aren't given here. A pair of members is compared in the methods that have both. The methods disagree on it if two put it in opposite orders, each by more than any stated margin, and it's otherwise too close to tell if one is within that margin. Signs are counted likewise. A percentage is null where the mean size is within the margin. Agreement between methods doesn't show that they're right.", "quantities": [{"quantity": "the lowest temperature at which the film grows, limited or not, in K", "methods_and_checks": ["Our own mean-field simulations of thermal ALD on one face of the film, every 25 °C from 50 to 650 °C, with rate constants from plane-wave DFT: rev-vdW-DF2's structures and vibrations, and each functional's single points. Doses are 10 Pa of the precursor for 2 s and 100 Pa of each co-reactant for 10 s. optB88-vdW is close kin to rev-vdW-DF2, and RPBE has no dispersion, which can give a molecule a false barrier to landing. The model has only the film's own surface and buries free carbon only where a quantity says so, so it can miss the decomposition that ends a real window. It assumes that by-products never return, so that an uphill cycle can run, that a dose of Si or B limits itself, and that just one layer of a compound film can react in a cycle, and mixes freely. It also assumes that H and a co-reactant's own species don't crowd the precursor's, though in DFT's layers they do. Many windows rest on that, so a note gives rev-vdW-DF2's value with shared crowding where it differs. Each cycle has its own list of steps, whose choice can change a carbon-bearing precursor's growth hundreds of times, and decide whether there is any. A full layer can jam, since a step's products need their whole size in it, which can give a false lack of growth. Growth can be very sensitive to those sizes: making one residue 7% smaller cut one cycle's a hundredfold, and giving fragments that differ only in H their own sizes, in place of one, moved some onsets by over 200 K, in several functionals alike. Growth counts as the film's where it's near its composition, the precursor doesn't go on depositing with its residues, and no one foreign solid stays favoured, with over one atom a nm² of its foreign elements on the face, through all the doses (in unlimited growth, the precursor's) of the last cycle, or of most of the last ones where they swing. One usually is after some dose, so a real film may be impure. Growth doesn't count as self-limited where a longer dose of the precursor, or of a co-reactant with Al or Zn, was found to raise the deposit steeply, to several layers. All four functionals put every checked deposition from a halide, a carbonyl or RuO4 too far uphill, by about half of its enthalpy's mean size, so a lack of growth, or etching, may be false even where they agree. This model missed our pass mark against published processes (70% of each outcome right, and temperatures within 50 K, better than guessing their median and 75% in order). So did an earlier version, whose cases guided its changes. It ran at its own doses, on flat faces, and is fitted to no case, but wasn't built blind to any. Growth counted, self-limited or not, at any temperature that the paper tried, unless one foreign solid stayed favoured. The figures are rev-vdW-DF2's. Its new cases are too few for a pass. Of 6 processes that grew the metal, it grew it in 3, but all of those are just old cases with one more dose. In 6 that grew an oxide or a nitride, it grew no metal, but nothing else either. For 7 precursors, its temperatures of decomposition were a mean 219 K from the published ones (42% of the absolute temperature; +162 K with its sign), or 120 K (23%; +40 K) if their carbon can become graphite, against 85 K for guessing their median. Many of the published ones are only upper bounds, and one is disputed. On the old cases, which are no test of the changes, it grew the metal in 19 of the 24 that did (RPBE in 4, and rev-vdW-DF2 in 2 if every adsorbate crowds every other), and wrongly in 3 of the 11 that didn't. It was off by 78 K (16%; +58 K) in 18 lowest reported temperatures of growth, against 47 K for guessing, and by 267 K (50%; +255 K) in 8 of decomposition, or 126 K (24%; +37 K) with graphite, against 86 K. Temperatures outside 50 to 650 °C count as those ends, and without graphite 9 of the 15 precursors didn't decompose below 650 °C. Most of the processes that grew the metal burn the ligands of Ru, Rh or Ir, and none confirms the model's growth from a chloride, or of a silicide or an aluminide. The model also missed our pass mark on published processes for Co, Cu, Ni, Pt, W and four nitrides, with no silicide or aluminide among them. They were listed beforehand, but the model was then changed after runs on closely related cycles, and a few weren't calculated. In rev-vdW-DF2 it grew the metal in 13 of 15 that did (7 if every adsorbate crowds every other, and 4 in RPBE), though two of those were only a Cu precursor's own decomposition. The count stayed at 13 until more of nitrogen's steps were added, which made it 14, but that came after these results had been seen, so the gain is no test. It grew the metal in just 2 of 12 more that had been set aside as poorer tests. It grew a conducting nitride in 2 of 10 that did, and only from 450 °C. Of 28 that gave an oxide, another nitride or nothing, it wrongly grew the conductor in 11 (4 with that crowding), and nothing in 14. With O₂ or O₃ as the only co-reactant, all 12 processes of Co, Cu, Ni and W really gave oxides, but it gave the metal in 7. It was off by a mean 122 K (23% of the absolute temperature; +89 K with its sign) in 11 lowest reported temperatures of growth, most of all on the nitrides, against 79 K for guessing their median. In 11 temperatures of decomposition, many only bounds and none on Cu or Ni, it was off by 264 K (51%; +264 K), or 135 K (26%; +84 K) with graphite, against 66 K. Those figures count as 650 °C the 2 that didn't grow below that, and the 7 that didn't decompose (1 with graphite)."], "members": [{"member": "CH3OH", "note": "None up to 923 K in rev-vdW-DF2, r²SCAN+rVV10 and optB88-vdW. The cycles already deposit from 373 K in rev-vdW-DF2 (solid C), 448 K in optB88-vdW (solid C) and 348 K in RPBE (solid C), and only the favouring of that solid keeps this from counting. How much of it would form wasn't calculated. In the model all sites are alike, and each fragment and top has the best place that was found, so on this face every site can act as the step's edge, and the terraces have no paths of their own. As the precursor lands, a ligand already lets go of much of its hold on the metal, so its binding includes that, and its first barriers aren't those of the whole molecule. Whether a search finds such a form is partly chance, and can make similar precursors' binding differ by over 2 eV. The precursor's carbon has no sink in the model's main runs, so any that stays shuts the face, and limits the growth by assumption. A lack of deposition by the precursor alone, or a window's upper end, is therefore no sign that it's stable. In the other limit, if its carbon can also become graphite with no barrier, which may be too easy, the precursor alone first goes on depositing at 225 °C in rev-vdW-DF2. Only bare C atoms and chains become graphite, so any other fragments can jam the face, and delay that by over 100 K. Growth counts as self-limited at 300 °C in optB88-vdW; 500 to 550 °C in RPBE, though it's unlimited at a lower temperature. Only thresholds tell the two apart, so it may still rise in step with the dose.", "RPBE": 548.0}, {"member": "H2", "note": "None up to 923 K in rev-vdW-DF2, r²SCAN+rVV10 and optB88-vdW. The cycles already deposit from 423 K in rev-vdW-DF2 (solid C), 448 K in r²SCAN+rVV10 (solid C), 448 K in optB88-vdW (solid C) and 398 K in RPBE (solid C), and only the favouring of that solid keeps this from counting. How much of it would form wasn't calculated. In the model all sites are alike, and each fragment and top has the best place that was found, so on this face every site can act as the step's edge, and the terraces have no paths of their own. As the precursor lands, a ligand already lets go of much of its hold on the metal, so its binding includes that, and its first barriers aren't those of the whole molecule. Whether a search finds such a form is partly chance, and can make similar precursors' binding differ by over 2 eV. The precursor's carbon has no sink in the model's main runs, so any that stays shuts the face, and limits the growth by assumption. A lack of deposition by the precursor alone, or a window's upper end, is therefore no sign that it's stable. In the other limit, if its carbon can also become graphite with no barrier, which may be too easy, the precursor alone first goes on depositing at 225 °C in rev-vdW-DF2. Only bare C atoms and chains become graphite, so any other fragments can jam the face, and delay that by over 100 K. Growth counts as self-limited at 325 to 400 °C in rev-vdW-DF2, though it's unlimited at a lower temperature. Only thresholds tell the two apart, so it may still rise in step with the dose. At 150 °C in optB88-vdW, where no growth is given, Ru starts to deposit within 200 more cycles, though perhaps not as the pure film. A functional was run so long at one temperature at most, so growth may start late at others too.", "RPBE": 798.0}, {"member": "H2O", "note": "With shared crowding, none. At 275 °C rev-vdW-DF2 favours solid RuO2 after H2O, by 0.12 eV an atom. The model keeps such atoms on top, for another dose to remove, so a real film may be less pure, or that solid. In the model all sites are alike, and each fragment and top has the best place that was found, so on this face every site can act as the step's edge, and the terraces have no paths of their own. As the precursor lands, a ligand already lets go of much of its hold on the metal, so its binding includes that, and its first barriers aren't those of the whole molecule. Whether a search finds such a form is partly chance, and can make similar precursors' binding differ by over 2 eV. The precursor's carbon has no sink in the model's main runs, so any that stays shuts the face, and limits the growth by assumption. A lack of deposition by the precursor alone, or a window's upper end, is therefore no sign that it's stable. In the other limit, if its carbon can also become graphite with no barrier, which may be too easy, the precursor alone first goes on depositing at 225 °C in rev-vdW-DF2. Only bare C atoms and chains become graphite, so any other fragments can jam the face, and delay that by over 100 K. At 200 °C in r²SCAN+rVV10; 150 °C in optB88-vdW, where no growth is given, Ru starts to deposit within 200 more cycles, though perhaps not as the pure film. A functional was run so long at one temperature at most, so growth may start late at others too.", "rev-vdW-DF2": 423.0, "r²SCAN+rVV10": 498.0, "optB88-vdW": 448.0, "RPBE": 398.0}, {"member": "HCOOH", "note": "None up to 923 K in r²SCAN+rVV10. With shared crowding, none. The cycles already deposit from 723 K in rev-vdW-DF2 (solid C) and 723 K in r²SCAN+rVV10 (solid C), and only the favouring of that solid keeps this from counting. How much of it would form wasn't calculated. In the model all sites are alike, and each fragment and top has the best place that was found, so on this face every site can act as the step's edge, and the terraces have no paths of their own. As the precursor lands, a ligand already lets go of much of its hold on the metal, so its binding includes that, and its first barriers aren't those of the whole molecule. Whether a search finds such a form is partly chance, and can make similar precursors' binding differ by over 2 eV. The precursor's carbon has no sink in the model's main runs, so any that stays shuts the face, and limits the growth by assumption. A lack of deposition by the precursor alone, or a window's upper end, is therefore no sign that it's stable. In the other limit, if its carbon can also become graphite with no barrier, which may be too easy, the precursor alone first goes on depositing at 225 °C in rev-vdW-DF2. Only bare C atoms and chains become graphite, so any other fragments can jam the face, and delay that by over 100 K. Growth counts as self-limited at 650 °C in rev-vdW-DF2, though it's unlimited at a lower temperature. Only thresholds tell the two apart, so it may still rise in step with the dose. ", "rev-vdW-DF2": 923.0, "optB88-vdW": 448.0, "RPBE": 398.0}, {"member": "N2H4", "note": "None up to 923 K in optB88-vdW. With shared crowding, 898 K. The cycles already deposit from 423 K in rev-vdW-DF2 (solid C), 573 K in r²SCAN+rVV10 (solid C), 448 K in optB88-vdW (solid C) and 398 K in RPBE (solid C), and only the favouring of that solid keeps this from counting. How much of it would form wasn't calculated. At 400 °C rev-vdW-DF2 favours solid C after Ru(cymene)(chd), by 0.36 eV an atom. The model keeps such atoms on top, for another dose to remove, so a real film may be less pure, or that solid. In the model all sites are alike, and each fragment and top has the best place that was found, so on this face every site can act as the step's edge, and the terraces have no paths of their own. As the precursor lands, a ligand already lets go of much of its hold on the metal, so its binding includes that, and its first barriers aren't those of the whole molecule. Whether a search finds such a form is partly chance, and can make similar precursors' binding differ by over 2 eV. The precursor's carbon has no sink in the model's main runs, so any that stays shuts the face, and limits the growth by assumption. A lack of deposition by the precursor alone, or a window's upper end, is therefore no sign that it's stable. In the other limit, if its carbon can also become graphite with no barrier, which may be too easy, the precursor alone first goes on depositing at 225 °C in rev-vdW-DF2. Only bare C atoms and chains become graphite, so any other fragments can jam the face, and delay that by over 100 K. Growth counts as self-limited at 400 to 425 and 550 to 650 °C in rev-vdW-DF2, though it's unlimited at a lower temperature. Only thresholds tell the two apart, so it may still rise in step with the dose. At 275 °C in r²SCAN+rVV10, where no growth is given, Ru starts to deposit within 200 more cycles, though perhaps not as the pure film. A functional was run so long at one temperature at most, so growth may start late at others too.", "rev-vdW-DF2": 673.0, "r²SCAN+rVV10": 673.0, "RPBE": 748.0}, {"member": "NH3", "note": "None up to 923 K in optB88-vdW. With shared crowding, none. The cycles already deposit from 423 K in rev-vdW-DF2 (solid C), 623 K in r²SCAN+rVV10 (solid C), 448 K in optB88-vdW (solid C) and 398 K in RPBE (solid C), and only the favouring of that solid keeps this from counting. How much of it would form wasn't calculated. In the model all sites are alike, and each fragment and top has the best place that was found, so on this face every site can act as the step's edge, and the terraces have no paths of their own. As the precursor lands, a ligand already lets go of much of its hold on the metal, so its binding includes that, and its first barriers aren't those of the whole molecule. Whether a search finds such a form is partly chance, and can make similar precursors' binding differ by over 2 eV. The precursor's carbon has no sink in the model's main runs, so any that stays shuts the face, and limits the growth by assumption. A lack of deposition by the precursor alone, or a window's upper end, is therefore no sign that it's stable. In the other limit, if its carbon can also become graphite with no barrier, which may be too easy, the precursor alone first goes on depositing at 225 °C in rev-vdW-DF2. Only bare C atoms and chains become graphite, so any other fragments can jam the face, and delay that by over 100 K. Growth counts as self-limited at 575 to 650 °C in rev-vdW-DF2, though it's unlimited at a lower temperature. Only thresholds tell the two apart, so it may still rise in step with the dose. At 325 °C in r²SCAN+rVV10, where no growth is given, Ru starts to deposit within 200 more cycles, though perhaps not as the pure film. A functional was run so long at one temperature at most, so growth may start late at others too.", "rev-vdW-DF2": 848.0, "r²SCAN+rVV10": 748.0, "RPBE": 523.0}, {"member": "O2", "note": "With shared crowding, none. The cycles already deposit from 598 K in rev-vdW-DF2 (solid RuO2), and only the favouring of that solid keeps this from counting. How much of it would form wasn't calculated. At 350 °C, in most or all of the last cycles, rev-vdW-DF2 favours solid C after Ru(cymene)(chd), by 0.05 eV an atom; and RuO2 after O2, by 0.64 eV an atom. The model keeps such atoms on top, for another dose to remove, so a real film may be less pure, or that solid. In the model all sites are alike, and each fragment and top has the best place that was found, so on this face every site can act as the step's edge, and the terraces have no paths of their own. As the precursor lands, a ligand already lets go of much of its hold on the metal, so its binding includes that, and its first barriers aren't those of the whole molecule. Whether a search finds such a form is partly chance, and can make similar precursors' binding differ by over 2 eV. The precursor's carbon has no sink in the model's main runs, so any that stays shuts the face, and limits the growth by assumption. A lack of deposition by the precursor alone, or a window's upper end, is therefore no sign that it's stable. In the other limit, if its carbon can also become graphite with no barrier, which may be too easy, the precursor alone first goes on depositing at 225 °C in rev-vdW-DF2. Only bare C atoms and chains become graphite, so any other fragments can jam the face, and delay that by over 100 K. RuO2 or RuO3 leaves as fast as its vapour pressure in the model allows at 550 to 650 °C in rev-vdW-DF2; 600 to 650 °C in r²SCAN+rVV10; 525 to 650 °C in optB88-vdW; 400 to 575 °C in RPBE. That rate is an upper bound, and the pressure can be several powers of ten off, so any etching, onset or end of growth there is unsure. Up to 400 °C the film is etched as RuO4 in only some functionals (200 °C in RPBE), so that may be their error. Near or below the simulated amounts of O*, DFT's layers rebuild the face or react, so their saturation is unsure, and a real face may go on reacting.", "rev-vdW-DF2": 623.0, "r²SCAN+rVV10": 598.0, "optB88-vdW": 573.0, "RPBE": 498.0}, {"member": "O2 and then H2", "note": "Perhaps lower in optB88-vdW. With shared crowding, 648 K. At 275 °C rev-vdW-DF2 favours solid C after Ru(cymene)(chd), by 0.25 eV an atom; and RuO2 after O2, by 0.70 eV an atom; and C after H2, by 0.19 eV an atom. The model keeps such atoms on top, for another dose to remove, so a real film may be less pure, or that solid. At 150 °C in optB88-vdW; 100 °C in RPBE the deposit rises in step with the precursor's dose, though the precursor alone deposits almost nothing. That run has only the shared steps, and may crowd the precursor's own O, N or Si differently, so either result may be false. In the model all sites are alike, and each fragment and top has the best place that was found, so on this face every site can act as the step's edge, and the terraces have no paths of their own. As the precursor lands, a ligand already lets go of much of its hold on the metal, so its binding includes that, and its first barriers aren't those of the whole molecule. Whether a search finds such a form is partly chance, and can make similar precursors' binding differ by over 2 eV. The precursor's carbon has no sink in the model's main runs, so any that stays shuts the face, and limits the growth by assumption. A lack of deposition by the precursor alone, or a window's upper end, is therefore no sign that it's stable. In the other limit, if its carbon can also become graphite with no barrier, which may be too easy, the precursor alone first goes on depositing at 225 °C in rev-vdW-DF2. Only bare C atoms and chains become graphite, so any other fragments can jam the face, and delay that by over 100 K. RuO2 or RuO3 leaves as fast as its vapour pressure in the model allows at 550 to 650 °C in rev-vdW-DF2; 600 to 650 °C in r²SCAN+rVV10; 525 to 650 °C in optB88-vdW; 400 to 575 °C in RPBE. That rate is an upper bound, and the pressure can be several powers of ten off, so any etching, onset or end of growth there is unsure. Growth counts as self-limited at 350 to 450 °C in rev-vdW-DF2; 375 to 425 °C in optB88-vdW, though it's unlimited at a lower temperature. Only thresholds tell the two apart, so it may still rise in step with the dose. Up to 400 °C the film is etched as RuO4 in only some functionals (400 °C in RPBE), so that may be their error.", "rev-vdW-DF2": 423.0, "r²SCAN+rVV10": 448.0, "optB88-vdW": 323.0, "RPBE": 373.0}, {"member": "O3", "note": "With shared crowding, none. The cycles already deposit from 598 K in rev-vdW-DF2 (solid RuO2), and only the favouring of that solid keeps this from counting. How much of it would form wasn't calculated. At 350 °C, in most or all of the last cycles, rev-vdW-DF2 favours solid C after Ru(cymene)(chd), by 0.05 eV an atom; and RuO2 after O3, by 0.64 eV an atom. The model keeps such atoms on top, for another dose to remove, so a real film may be less pure, or that solid. In the model all sites are alike, and each fragment and top has the best place that was found, so on this face every site can act as the step's edge, and the terraces have no paths of their own. As the precursor lands, a ligand already lets go of much of its hold on the metal, so its binding includes that, and its first barriers aren't those of the whole molecule. Whether a search finds such a form is partly chance, and can make similar precursors' binding differ by over 2 eV. The precursor's carbon has no sink in the model's main runs, so any that stays shuts the face, and limits the growth by assumption. A lack of deposition by the precursor alone, or a window's upper end, is therefore no sign that it's stable. In the other limit, if its carbon can also become graphite with no barrier, which may be too easy, the precursor alone first goes on depositing at 225 °C in rev-vdW-DF2. Only bare C atoms and chains become graphite, so any other fragments can jam the face, and delay that by over 100 K. RuO2 or RuO3 leaves as fast as its vapour pressure in the model allows at 550 to 650 °C in rev-vdW-DF2; 600 to 650 °C in r²SCAN+rVV10; 525 to 650 °C in optB88-vdW; 400 to 600 °C in RPBE. That rate is an upper bound, and the pressure can be several powers of ten off, so any etching, onset or end of growth there is unsure. Growth counts as self-limited at 550 °C in rev-vdW-DF2, though it's unlimited at a lower temperature. Only thresholds tell the two apart, so it may still rise in step with the dose. Up to 400 °C the film is etched as RuO4 in only some functionals (200 °C in RPBE), so that may be their error. Near or below the simulated amounts of O*, DFT's layers rebuild the face or react, so their saturation is unsure, and a real face may go on reacting.", "rev-vdW-DF2": 623.0, "r²SCAN+rVV10": 598.0, "optB88-vdW": 573.0, "RPBE": 498.0}, {"member": "O3 and then H2", "note": "Perhaps lower in optB88-vdW. With shared crowding, 648 K. At 275 °C rev-vdW-DF2 favours solid C after Ru(cymene)(chd), by 0.25 eV an atom; and RuO2 after O3, by 0.70 eV an atom; and C after H2, by 0.19 eV an atom. The model keeps such atoms on top, for another dose to remove, so a real film may be less pure, or that solid. At 150 °C in optB88-vdW; 100 °C in RPBE the deposit rises in step with the precursor's dose, though the precursor alone deposits almost nothing. That run has only the shared steps, and may crowd the precursor's own O, N or Si differently, so either result may be false. In the model all sites are alike, and each fragment and top has the best place that was found, so on this face every site can act as the step's edge, and the terraces have no paths of their own. As the precursor lands, a ligand already lets go of much of its hold on the metal, so its binding includes that, and its first barriers aren't those of the whole molecule. Whether a search finds such a form is partly chance, and can make similar precursors' binding differ by over 2 eV. The precursor's carbon has no sink in the model's main runs, so any that stays shuts the face, and limits the growth by assumption. A lack of deposition by the precursor alone, or a window's upper end, is therefore no sign that it's stable. In the other limit, if its carbon can also become graphite with no barrier, which may be too easy, the precursor alone first goes on depositing at 225 °C in rev-vdW-DF2. Only bare C atoms and chains become graphite, so any other fragments can jam the face, and delay that by over 100 K. RuO2 or RuO3 leaves as fast as its vapour pressure in the model allows at 550 to 650 °C in rev-vdW-DF2; 600 to 650 °C in r²SCAN+rVV10; 525 to 650 °C in optB88-vdW; 400 to 600 °C in RPBE. That rate is an upper bound, and the pressure can be several powers of ten off, so any etching, onset or end of growth there is unsure. Growth counts as self-limited at 350 to 450 °C in rev-vdW-DF2; 375 to 425 and 550 °C in optB88-vdW, though it's unlimited at a lower temperature. Only thresholds tell the two apart, so it may still rise in step with the dose. Up to 400 °C the film is etched as RuO4 in only some functionals (400 °C in RPBE), so that may be their error.", "rev-vdW-DF2": 423.0, "r²SCAN+rVV10": 448.0, "optB88-vdW": 323.0, "RPBE": 373.0}], "agreement": {"margin": 25.0, "all methods but RPBE": {"on_each_member's_sign": {"agree": 8, "disagree": 0}, "on_each_pair's_order": {"agree": 19, "disagree": 2, "too_close_to_tell": 5}}, "all methods": {"on_each_member's_sign": {"agree": 8, "disagree": 0}, "on_each_pair's_order": {"agree": 14, "disagree": 5, "too_close_to_tell": 9}}, "r²SCAN+rVV10 against rev-vdW-DF2": {"on_each_member's_sign": {"agree": 7, "disagree": 0}, "on_each_pair's_order": {"agree": 17, "disagree": 0, "too_close_to_tell": 4}, "mean_difference": -3.57, "mean_absolute_difference_as_percent_of_the_mean_size": 6.8, "mean_absolute_difference_in_changes_between_members_as_percent_of_their_mean_size": 34.2}, "optB88-vdW against rev-vdW-DF2": {"on_each_member's_sign": {"agree": 6, "disagree": 0}, "on_each_pair's_order": {"agree": 8, "disagree": 2, "too_close_to_tell": 5}, "mean_difference": -125.0, "mean_absolute_difference_as_percent_of_the_mean_size": 23.3, "mean_absolute_difference_in_changes_between_members_as_percent_of_their_mean_size": 81.8}, "RPBE against rev-vdW-DF2": {"on_each_member's_sign": {"agree": 8, "disagree": 0}, "on_each_pair's_order": {"agree": 14, "disagree": 5, "too_close_to_tell": 9}, "mean_difference": -144.0, "mean_absolute_difference_as_percent_of_the_mean_size": 26.2, "mean_absolute_difference_in_changes_between_members_as_percent_of_their_mean_size": 94.1}}}, {"quantity": "the width of the film's window of self-limited growth up to 400 °C, in K (25 for each temperature in it)", "methods_and_checks": ["Our own mean-field simulations of thermal ALD on one face of the film, every 25 °C from 50 to 650 °C, with rate constants from plane-wave DFT: rev-vdW-DF2's structures and vibrations, and each functional's single points. Doses are 10 Pa of the precursor for 2 s and 100 Pa of each co-reactant for 10 s. optB88-vdW is close kin to rev-vdW-DF2, and RPBE has no dispersion, which can give a molecule a false barrier to landing. The model has only the film's own surface and buries free carbon only where a quantity says so, so it can miss the decomposition that ends a real window. It assumes that by-products never return, so that an uphill cycle can run, that a dose of Si or B limits itself, and that just one layer of a compound film can react in a cycle, and mixes freely. It also assumes that H and a co-reactant's own species don't crowd the precursor's, though in DFT's layers they do. Many windows rest on that, so a note gives rev-vdW-DF2's value with shared crowding where it differs. Each cycle has its own list of steps, whose choice can change a carbon-bearing precursor's growth hundreds of times, and decide whether there is any. A full layer can jam, since a step's products need their whole size in it, which can give a false lack of growth. Growth can be very sensitive to those sizes: making one residue 7% smaller cut one cycle's a hundredfold, and giving fragments that differ only in H their own sizes, in place of one, moved some onsets by over 200 K, in several functionals alike. Growth counts as the film's where it's near its composition, the precursor doesn't go on depositing with its residues, and no one foreign solid stays favoured, with over one atom a nm² of its foreign elements on the face, through all the doses (in unlimited growth, the precursor's) of the last cycle, or of most of the last ones where they swing. One usually is after some dose, so a real film may be impure. Growth doesn't count as self-limited where a longer dose of the precursor, or of a co-reactant with Al or Zn, was found to raise the deposit steeply, to several layers. All four functionals put every checked deposition from a halide, a carbonyl or RuO4 too far uphill, by about half of its enthalpy's mean size, so a lack of growth, or etching, may be false even where they agree. This model missed our pass mark against published processes (70% of each outcome right, and temperatures within 50 K, better than guessing their median and 75% in order). So did an earlier version, whose cases guided its changes. It ran at its own doses, on flat faces, and is fitted to no case, but wasn't built blind to any. Growth counted, self-limited or not, at any temperature that the paper tried, unless one foreign solid stayed favoured. The figures are rev-vdW-DF2's. Its new cases are too few for a pass. Of 6 processes that grew the metal, it grew it in 3, but all of those are just old cases with one more dose. In 6 that grew an oxide or a nitride, it grew no metal, but nothing else either. For 7 precursors, its temperatures of decomposition were a mean 219 K from the published ones (42% of the absolute temperature; +162 K with its sign), or 120 K (23%; +40 K) if their carbon can become graphite, against 85 K for guessing their median. Many of the published ones are only upper bounds, and one is disputed. On the old cases, which are no test of the changes, it grew the metal in 19 of the 24 that did (RPBE in 4, and rev-vdW-DF2 in 2 if every adsorbate crowds every other), and wrongly in 3 of the 11 that didn't. It was off by 78 K (16%; +58 K) in 18 lowest reported temperatures of growth, against 47 K for guessing, and by 267 K (50%; +255 K) in 8 of decomposition, or 126 K (24%; +37 K) with graphite, against 86 K. Temperatures outside 50 to 650 °C count as those ends, and without graphite 9 of the 15 precursors didn't decompose below 650 °C. Most of the processes that grew the metal burn the ligands of Ru, Rh or Ir, and none confirms the model's growth from a chloride, or of a silicide or an aluminide. The model also missed our pass mark on published processes for Co, Cu, Ni, Pt, W and four nitrides, with no silicide or aluminide among them. They were listed beforehand, but the model was then changed after runs on closely related cycles, and a few weren't calculated. In rev-vdW-DF2 it grew the metal in 13 of 15 that did (7 if every adsorbate crowds every other, and 4 in RPBE), though two of those were only a Cu precursor's own decomposition. The count stayed at 13 until more of nitrogen's steps were added, which made it 14, but that came after these results had been seen, so the gain is no test. It grew the metal in just 2 of 12 more that had been set aside as poorer tests. It grew a conducting nitride in 2 of 10 that did, and only from 450 °C. Of 28 that gave an oxide, another nitride or nothing, it wrongly grew the conductor in 11 (4 with that crowding), and nothing in 14. With O₂ or O₃ as the only co-reactant, all 12 processes of Co, Cu, Ni and W really gave oxides, but it gave the metal in 7. It was off by a mean 122 K (23% of the absolute temperature; +89 K with its sign) in 11 lowest reported temperatures of growth, most of all on the nitrides, against 79 K for guessing their median. In 11 temperatures of decomposition, many only bounds and none on Cu or Ni, it was off by 264 K (51%; +264 K), or 135 K (26%; +84 K) with graphite, against 66 K. Those figures count as 650 °C the 2 that didn't grow below that, and the 7 that didn't decompose (1 with graphite)."], "members": [{"member": "CH3OH", "note": "In the model all sites are alike, and each fragment and top has the best place that was found, so on this face every site can act as the step's edge, and the terraces have no paths of their own. As the precursor lands, a ligand already lets go of much of its hold on the metal, so its binding includes that, and its first barriers aren't those of the whole molecule. Whether a search finds such a form is partly chance, and can make similar precursors' binding differ by over 2 eV. The precursor's carbon has no sink in the model's main runs, so any that stays shuts the face, and limits the growth by assumption. A lack of deposition by the precursor alone, or a window's upper end, is therefore no sign that it's stable. In the other limit, if its carbon can also become graphite with no barrier, which may be too easy, the precursor alone first goes on depositing at 225 °C in rev-vdW-DF2. Only bare C atoms and chains become graphite, so any other fragments can jam the face, and delay that by over 100 K. Growth counts as self-limited at 300 °C in optB88-vdW; 500 to 550 °C in RPBE, though it's unlimited at a lower temperature. Only thresholds tell the two apart, so it may still rise in step with the dose.", "rev-vdW-DF2": 0.0, "r²SCAN+rVV10": 0.0, "optB88-vdW": 0.0, "RPBE": 0.0}, {"member": "H2", "note": "In the model all sites are alike, and each fragment and top has the best place that was found, so on this face every site can act as the step's edge, and the terraces have no paths of their own. As the precursor lands, a ligand already lets go of much of its hold on the metal, so its binding includes that, and its first barriers aren't those of the whole molecule. Whether a search finds such a form is partly chance, and can make similar precursors' binding differ by over 2 eV. The precursor's carbon has no sink in the model's main runs, so any that stays shuts the face, and limits the growth by assumption. A lack of deposition by the precursor alone, or a window's upper end, is therefore no sign that it's stable. In the other limit, if its carbon can also become graphite with no barrier, which may be too easy, the precursor alone first goes on depositing at 225 °C in rev-vdW-DF2. Only bare C atoms and chains become graphite, so any other fragments can jam the face, and delay that by over 100 K. Growth counts as self-limited at 325 to 400 °C in rev-vdW-DF2, though it's unlimited at a lower temperature. Only thresholds tell the two apart, so it may still rise in step with the dose. At 150 °C in optB88-vdW, where no growth is given, Ru starts to deposit within 200 more cycles, though perhaps not as the pure film. A functional was run so long at one temperature at most, so growth may start late at others too.", "rev-vdW-DF2": 0.0, "r²SCAN+rVV10": 0.0, "optB88-vdW": 0.0, "RPBE": 0.0}, {"member": "H2O", "note": "With shared crowding, 0 K. The precursor's own deposition leaves 50 K of rev-vdW-DF2's window if its carbon can also become graphite with no barrier. At 275 °C rev-vdW-DF2 favours solid RuO2 after H2O, by 0.12 eV an atom. The model keeps such atoms on top, for another dose to remove, so a real film may be less pure, or that solid. In the model all sites are alike, and each fragment and top has the best place that was found, so on this face every site can act as the step's edge, and the terraces have no paths of their own. As the precursor lands, a ligand already lets go of much of its hold on the metal, so its binding includes that, and its first barriers aren't those of the whole molecule. Whether a search finds such a form is partly chance, and can make similar precursors' binding differ by over 2 eV. The precursor's carbon has no sink in the model's main runs, so any that stays shuts the face, and limits the growth by assumption. A lack of deposition by the precursor alone, or a window's upper end, is therefore no sign that it's stable. In the other limit, if its carbon can also become graphite with no barrier, which may be too easy, the precursor alone first goes on depositing at 225 °C in rev-vdW-DF2. Only bare C atoms and chains become graphite, so any other fragments can jam the face, and delay that by over 100 K. At 200 °C in r²SCAN+rVV10; 150 °C in optB88-vdW, where no growth is given, Ru starts to deposit within 200 more cycles, though perhaps not as the pure film. A functional was run so long at one temperature at most, so growth may start late at others too.", "rev-vdW-DF2": 175.0, "r²SCAN+rVV10": 125.0, "optB88-vdW": 0.0, "RPBE": 0.0}, {"member": "HCOOH", "note": "In the model all sites are alike, and each fragment and top has the best place that was found, so on this face every site can act as the step's edge, and the terraces have no paths of their own. As the precursor lands, a ligand already lets go of much of its hold on the metal, so its binding includes that, and its first barriers aren't those of the whole molecule. Whether a search finds such a form is partly chance, and can make similar precursors' binding differ by over 2 eV. The precursor's carbon has no sink in the model's main runs, so any that stays shuts the face, and limits the growth by assumption. A lack of deposition by the precursor alone, or a window's upper end, is therefore no sign that it's stable. In the other limit, if its carbon can also become graphite with no barrier, which may be too easy, the precursor alone first goes on depositing at 225 °C in rev-vdW-DF2. Only bare C atoms and chains become graphite, so any other fragments can jam the face, and delay that by over 100 K. Growth counts as self-limited at 650 °C in rev-vdW-DF2, though it's unlimited at a lower temperature. Only thresholds tell the two apart, so it may still rise in step with the dose. ", "rev-vdW-DF2": 0.0, "r²SCAN+rVV10": 0.0, "optB88-vdW": 0.0, "RPBE": 0.0}, {"member": "N2H4", "note": "With shared crowding, 0 K. The precursor's own deposition leaves 0 K of rev-vdW-DF2's window if its carbon can also become graphite with no barrier. At 400 °C rev-vdW-DF2 favours solid C after Ru(cymene)(chd), by 0.36 eV an atom. The model keeps such atoms on top, for another dose to remove, so a real film may be less pure, or that solid. In the model all sites are alike, and each fragment and top has the best place that was found, so on this face every site can act as the step's edge, and the terraces have no paths of their own. As the precursor lands, a ligand already lets go of much of its hold on the metal, so its binding includes that, and its first barriers aren't those of the whole molecule. Whether a search finds such a form is partly chance, and can make similar precursors' binding differ by over 2 eV. The precursor's carbon has no sink in the model's main runs, so any that stays shuts the face, and limits the growth by assumption. A lack of deposition by the precursor alone, or a window's upper end, is therefore no sign that it's stable. In the other limit, if its carbon can also become graphite with no barrier, which may be too easy, the precursor alone first goes on depositing at 225 °C in rev-vdW-DF2. Only bare C atoms and chains become graphite, so any other fragments can jam the face, and delay that by over 100 K. Growth counts as self-limited at 400 to 425 and 550 to 650 °C in rev-vdW-DF2, though it's unlimited at a lower temperature. Only thresholds tell the two apart, so it may still rise in step with the dose. At 275 °C in r²SCAN+rVV10, where no growth is given, Ru starts to deposit within 200 more cycles, though perhaps not as the pure film. A functional was run so long at one temperature at most, so growth may start late at others too.", "rev-vdW-DF2": 25.0, "r²SCAN+rVV10": 25.0, "optB88-vdW": 0.0, "RPBE": 0.0}, {"member": "NH3", "note": "In the model all sites are alike, and each fragment and top has the best place that was found, so on this face every site can act as the step's edge, and the terraces have no paths of their own. As the precursor lands, a ligand already lets go of much of its hold on the metal, so its binding includes that, and its first barriers aren't those of the whole molecule. Whether a search finds such a form is partly chance, and can make similar precursors' binding differ by over 2 eV. The precursor's carbon has no sink in the model's main runs, so any that stays shuts the face, and limits the growth by assumption. A lack of deposition by the precursor alone, or a window's upper end, is therefore no sign that it's stable. In the other limit, if its carbon can also become graphite with no barrier, which may be too easy, the precursor alone first goes on depositing at 225 °C in rev-vdW-DF2. Only bare C atoms and chains become graphite, so any other fragments can jam the face, and delay that by over 100 K. Growth counts as self-limited at 575 to 650 °C in rev-vdW-DF2, though it's unlimited at a lower temperature. Only thresholds tell the two apart, so it may still rise in step with the dose. At 325 °C in r²SCAN+rVV10, where no growth is given, Ru starts to deposit within 200 more cycles, though perhaps not as the pure film. A functional was run so long at one temperature at most, so growth may start late at others too.", "rev-vdW-DF2": 0.0, "r²SCAN+rVV10": 0.0, "optB88-vdW": 0.0, "RPBE": 0.0}, {"member": "O2", "note": "In the model all sites are alike, and each fragment and top has the best place that was found, so on this face every site can act as the step's edge, and the terraces have no paths of their own. As the precursor lands, a ligand already lets go of much of its hold on the metal, so its binding includes that, and its first barriers aren't those of the whole molecule. Whether a search finds such a form is partly chance, and can make similar precursors' binding differ by over 2 eV. The precursor's carbon has no sink in the model's main runs, so any that stays shuts the face, and limits the growth by assumption. A lack of deposition by the precursor alone, or a window's upper end, is therefore no sign that it's stable. In the other limit, if its carbon can also become graphite with no barrier, which may be too easy, the precursor alone first goes on depositing at 225 °C in rev-vdW-DF2. Only bare C atoms and chains become graphite, so any other fragments can jam the face, and delay that by over 100 K. RuO2 or RuO3 leaves as fast as its vapour pressure in the model allows at 550 to 650 °C in rev-vdW-DF2; 600 to 650 °C in r²SCAN+rVV10; 525 to 650 °C in optB88-vdW; 400 to 575 °C in RPBE. That rate is an upper bound, and the pressure can be several powers of ten off, so any etching, onset or end of growth there is unsure. Up to 400 °C the film is etched as RuO4 in only some functionals (200 °C in RPBE), so that may be their error. Near or below the simulated amounts of O*, DFT's layers rebuild the face or react, so their saturation is unsure, and a real face may go on reacting.", "rev-vdW-DF2": 0.0, "r²SCAN+rVV10": 50.0, "optB88-vdW": 0.0, "RPBE": 0.0}, {"member": "O2 and then H2", "note": "With shared crowding, 50 K. The precursor's own deposition leaves 100 K of rev-vdW-DF2's window if its carbon can also become graphite with no barrier. At 275 °C rev-vdW-DF2 favours solid C after Ru(cymene)(chd), by 0.25 eV an atom; and RuO2 after O2, by 0.70 eV an atom; and C after H2, by 0.19 eV an atom. The model keeps such atoms on top, for another dose to remove, so a real film may be less pure, or that solid. At 150 °C in optB88-vdW; 100 °C in RPBE the deposit rises in step with the precursor's dose, though the precursor alone deposits almost nothing. That run has only the shared steps, and may crowd the precursor's own O, N or Si differently, so either result may be false. In the model all sites are alike, and each fragment and top has the best place that was found, so on this face every site can act as the step's edge, and the terraces have no paths of their own. As the precursor lands, a ligand already lets go of much of its hold on the metal, so its binding includes that, and its first barriers aren't those of the whole molecule. Whether a search finds such a form is partly chance, and can make similar precursors' binding differ by over 2 eV. The precursor's carbon has no sink in the model's main runs, so any that stays shuts the face, and limits the growth by assumption. A lack of deposition by the precursor alone, or a window's upper end, is therefore no sign that it's stable. In the other limit, if its carbon can also become graphite with no barrier, which may be too easy, the precursor alone first goes on depositing at 225 °C in rev-vdW-DF2. Only bare C atoms and chains become graphite, so any other fragments can jam the face, and delay that by over 100 K. RuO2 or RuO3 leaves as fast as its vapour pressure in the model allows at 550 to 650 °C in rev-vdW-DF2; 600 to 650 °C in r²SCAN+rVV10; 525 to 650 °C in optB88-vdW; 400 to 575 °C in RPBE. That rate is an upper bound, and the pressure can be several powers of ten off, so any etching, onset or end of growth there is unsure. Growth counts as self-limited at 350 to 450 °C in rev-vdW-DF2; 375 to 425 °C in optB88-vdW, though it's unlimited at a lower temperature. Only thresholds tell the two apart, so it may still rise in step with the dose. Up to 400 °C the film is etched as RuO4 in only some functionals (400 °C in RPBE), so that may be their error.", "rev-vdW-DF2": 250.0, "r²SCAN+rVV10": 150.0, "optB88-vdW": 50.0, "RPBE": 0.0}, {"member": "O3", "note": "In the model all sites are alike, and each fragment and top has the best place that was found, so on this face every site can act as the step's edge, and the terraces have no paths of their own. As the precursor lands, a ligand already lets go of much of its hold on the metal, so its binding includes that, and its first barriers aren't those of the whole molecule. Whether a search finds such a form is partly chance, and can make similar precursors' binding differ by over 2 eV. The precursor's carbon has no sink in the model's main runs, so any that stays shuts the face, and limits the growth by assumption. A lack of deposition by the precursor alone, or a window's upper end, is therefore no sign that it's stable. In the other limit, if its carbon can also become graphite with no barrier, which may be too easy, the precursor alone first goes on depositing at 225 °C in rev-vdW-DF2. Only bare C atoms and chains become graphite, so any other fragments can jam the face, and delay that by over 100 K. RuO2 or RuO3 leaves as fast as its vapour pressure in the model allows at 550 to 650 °C in rev-vdW-DF2; 600 to 650 °C in r²SCAN+rVV10; 525 to 650 °C in optB88-vdW; 400 to 600 °C in RPBE. That rate is an upper bound, and the pressure can be several powers of ten off, so any etching, onset or end of growth there is unsure. Growth counts as self-limited at 550 °C in rev-vdW-DF2, though it's unlimited at a lower temperature. Only thresholds tell the two apart, so it may still rise in step with the dose. Up to 400 °C the film is etched as RuO4 in only some functionals (200 °C in RPBE), so that may be their error. Near or below the simulated amounts of O*, DFT's layers rebuild the face or react, so their saturation is unsure, and a real face may go on reacting.", "rev-vdW-DF2": 0.0, "r²SCAN+rVV10": 50.0, "optB88-vdW": 0.0, "RPBE": 0.0}, {"member": "O3 and then H2", "note": "With shared crowding, 50 K. The precursor's own deposition leaves 100 K of rev-vdW-DF2's window if its carbon can also become graphite with no barrier. At 275 °C rev-vdW-DF2 favours solid C after Ru(cymene)(chd), by 0.25 eV an atom; and RuO2 after O3, by 0.70 eV an atom; and C after H2, by 0.19 eV an atom. The model keeps such atoms on top, for another dose to remove, so a real film may be less pure, or that solid. At 150 °C in optB88-vdW; 100 °C in RPBE the deposit rises in step with the precursor's dose, though the precursor alone deposits almost nothing. That run has only the shared steps, and may crowd the precursor's own O, N or Si differently, so either result may be false. In the model all sites are alike, and each fragment and top has the best place that was found, so on this face every site can act as the step's edge, and the terraces have no paths of their own. As the precursor lands, a ligand already lets go of much of its hold on the metal, so its binding includes that, and its first barriers aren't those of the whole molecule. Whether a search finds such a form is partly chance, and can make similar precursors' binding differ by over 2 eV. The precursor's carbon has no sink in the model's main runs, so any that stays shuts the face, and limits the growth by assumption. A lack of deposition by the precursor alone, or a window's upper end, is therefore no sign that it's stable. In the other limit, if its carbon can also become graphite with no barrier, which may be too easy, the precursor alone first goes on depositing at 225 °C in rev-vdW-DF2. Only bare C atoms and chains become graphite, so any other fragments can jam the face, and delay that by over 100 K. RuO2 or RuO3 leaves as fast as its vapour pressure in the model allows at 550 to 650 °C in rev-vdW-DF2; 600 to 650 °C in r²SCAN+rVV10; 525 to 650 °C in optB88-vdW; 400 to 600 °C in RPBE. That rate is an upper bound, and the pressure can be several powers of ten off, so any etching, onset or end of growth there is unsure. Growth counts as self-limited at 350 to 450 °C in rev-vdW-DF2; 375 to 425 and 550 °C in optB88-vdW, though it's unlimited at a lower temperature. Only thresholds tell the two apart, so it may still rise in step with the dose. Up to 400 °C the film is etched as RuO4 in only some functionals (400 °C in RPBE), so that may be their error.", "rev-vdW-DF2": 250.0, "r²SCAN+rVV10": 150.0, "optB88-vdW": 50.0, "RPBE": 0.0}], "agreement": {"margin": 25.0, "all methods but RPBE": {"on_each_member's_sign": {"agree": 2, "disagree": 0, "too_close_to_tell": 8}, "on_each_pair's_order": {"agree": 14, "disagree": 0, "too_close_to_tell": 31}}, "all methods": {"on_each_member's_sign": {"agree": 0, "disagree": 0, "too_close_to_tell": 10}, "on_each_pair's_order": {"agree": 0, "disagree": 0, "too_close_to_tell": 45}}, "r²SCAN+rVV10 against rev-vdW-DF2": {"on_each_member's_sign": {"agree": 3, "disagree": 0, "too_close_to_tell": 7}, "on_each_pair's_order": {"agree": 21, "disagree": 0, "too_close_to_tell": 24}, "mean_difference": -15.0, "mean_absolute_difference_as_percent_of_the_mean_size": 50.0, "mean_absolute_difference_in_changes_between_members_as_percent_of_their_mean_size": 53.5}, "optB88-vdW against rev-vdW-DF2": {"on_each_member's_sign": {"agree": 2, "disagree": 0, "too_close_to_tell": 8}, "on_each_pair's_order": {"agree": 16, "disagree": 0, "too_close_to_tell": 29}, "mean_difference": -60.0, "mean_absolute_difference_as_percent_of_the_mean_size": 85.7, "mean_absolute_difference_in_changes_between_members_as_percent_of_their_mean_size": 83.8}, "RPBE against rev-vdW-DF2": {"on_each_member's_sign": {"agree": 0, "disagree": 0, "too_close_to_tell": 10}, "on_each_pair's_order": {"agree": 0, "disagree": 0, "too_close_to_tell": 45}, "mean_difference": -70.0, "mean_absolute_difference_as_percent_of_the_mean_size": 100.0, "mean_absolute_difference_in_changes_between_members_as_percent_of_their_mean_size": 100.0}}}]}